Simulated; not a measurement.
{"formula": "LaCoPdAs2", "space_group": "P4/nmm", "property": "plasma frequency and Fermi velocity", "method": {"name": "r²SCAN", "program": "The DFT code and BoltzTraP2 26.3.1", "known_error": "In our tests on 28 metals, its plasma frequencies missed the measured ones by 13% in the median and were mostly too high, most of all in the magnets Fe and FeSn, at 1.7 and 2.6 times the measured."}, "notes": ["BoltzTraP2 interpolated the bands from 720 irreducible k-points. The sums over the Fermi surface are at 300 K, without spin–orbit coupling. The plasma frequency is Drude's, unscreened. All electrons are taken to have one mean free path λ, which isn't calculated. Correlations that make electrons heavier are left out."], "values": {"plasma_frequency_eV": 3.9, "rms_fermi_velocity_1e5_m_per_s": 5.04, "resistivity_times_mean_free_path_1e-16_ohm_m2": 16.8, "lowest_plasma_frequency_eV": 2.76, "highest_plasma_frequency_eV": 4.36, "resistivity_times_mean_free_path_along_best_axis_1e-16_ohm_m2": 13.2, "resistivity_times_mean_free_path_along_worst_axis_1e-16_ohm_m2": 36.2}, "structure": {"origin_choice": 2, "cell": {"a": 4.311, "c": 9.621}, "sites": [["La", "2c", 0.25, 0.25, 0.2575], ["Co", "2c", 0.25, 0.25, 0.6027], ["Pd", "2a", 0.75, 0.25, 0], ["As", "2b", 0.75, 0.25, 0.5], ["As", "2c", 0.25, 0.25, 0.8461]], "relaxed_in": "r²SCAN", "starting_structure": "a guess, made by putting other elements into another crystal's structure, and relaxing or resizing it with learned potentials"}, "ground_state": {"method": "r²SCAN", "program": "dft", "energy_above_hull_meV_per_atom": 0, "magnetic_order": "none"}, "notes_on_the_results": {"notes": ["The plasma frequency is 4.36 eV in the ab plane and 2.76 along c, with a root mean square of 3.90. On their own k-mesh, these sums have 0.41 states per eV and atom at the Fermi level.", "The resistivity times λ is 13.2 × 10⁻¹⁶ Ω m² in the ab plane and 36.2 along c, with a harmonic mean of 16.8."]}, "run_times": {"this_property": ["r²SCAN single point with band energies (10 atoms, 256 k-points, bands at 56 k-points): 27 s on 4 vCPUs (AMD EPYC).", "r²SCAN single point with band energies, 6 runs (10 atoms, 256 k-points): from 13 s (bands at 288 k-points) to 25 s (bands at 320 k-points) on 16 vCPUs (AMD EPYC), summing to 1.9 min.", "BoltzTraP2, band interpolation and Boltzmann transport, 4 runs (10 atoms, 5 bands): from 2 s (56 irreducible k-points) to 8 s (720 irreducible k-points) on 4 vCPUs (AMD EPYC), summing to 16 s.", "Together these used 33 vCPU-minutes."]}}